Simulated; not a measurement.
{"series": "Thermal ALD on D0₂₃-ZrAl₃(110) from Zr(N(CH3)2)3Cp", "what_changes": "the co-reactant", "about": "These values are gathered from the members' own records, and the series may have further members that aren't given here. A pair of members is compared in the methods that have both. The methods disagree on it if two put it in opposite orders, each by more than any stated margin, and it's otherwise too close to tell if one is within that margin. Signs are counted likewise. A percentage is null where the mean size is within the margin. Agreement between methods doesn't show that they're right.", "quantities": [{"quantity": "the width of the film's window of self-limited growth up to 400 °C, in K (25 for each temperature in it)", "methods_and_checks": ["Our own mean-field simulations of thermal ALD on one face of the film, every 25 °C from 50 to 650 °C, with rate constants from plane-wave DFT: rev-vdW-DF2's structures and vibrations, and each functional's single points. Doses are 10 Pa of the precursor for 2 s and 100 Pa of each co-reactant for 10 s. optB88-vdW is close kin to rev-vdW-DF2, and RPBE has no dispersion, which can give a molecule a false barrier to landing. The model has only the film's own surface and buries free carbon only where a quantity says so, so it can miss the decomposition that ends a real window. It assumes that by-products never return, so that an uphill cycle can run, that a dose of Si or B limits itself, and that just one layer of a compound film can react in a cycle, and mixes freely. It also assumes that H and a co-reactant's own species don't crowd the precursor's, though in DFT's layers they do. Many windows rest on that, so a note gives rev-vdW-DF2's value with shared crowding where it differs. Each cycle has its own list of steps, whose choice can change a carbon-bearing precursor's growth hundreds of times, and decide whether there is any. A full layer can jam, since a step's products need their whole size in it, which can give a false lack of growth. Growth can be very sensitive to those sizes: making one residue 7% smaller cut one cycle's a hundredfold, and giving fragments that differ only in H their own sizes, in place of one, moved some onsets by over 200 K, in several functionals alike. Growth counts as the film's where it's near its composition, the precursor doesn't go on depositing with its residues, and no one foreign solid stays favoured, with over one atom a nm² of its foreign elements on the face, through all the doses (in unlimited growth, the precursor's) of the last cycle, or of most of the last ones where they swing. One usually is after some dose, so a real film may be impure. Growth doesn't count as self-limited where a longer dose of the precursor, or of a co-reactant with Al or Zn, was found to raise the deposit steeply, to several layers. All four functionals put every checked deposition from a halide, a carbonyl or RuO4 too far uphill, by about half of its enthalpy's mean size, so a lack of growth, or etching, may be false even where they agree. This model missed our pass mark against published processes (70% of each outcome right, and temperatures within 50 K, better than guessing their median and 75% in order). So did an earlier version, whose cases guided its changes. It ran at its own doses, on flat faces, and is fitted to no case, but wasn't built blind to any. Growth counted, self-limited or not, at any temperature that the paper tried, unless one foreign solid stayed favoured. The figures are rev-vdW-DF2's. Its new cases are too few for a pass. Of 6 processes that grew the metal, it grew it in 3, but all of those are just old cases with one more dose. In 6 that grew an oxide or a nitride, it grew no metal, but nothing else either. For 7 precursors, its temperatures of decomposition were a mean 219 K from the published ones (42% of the absolute temperature; +162 K with its sign), or 120 K (23%; +40 K) if their carbon can become graphite, against 85 K for guessing their median. Many of the published ones are only upper bounds, and one is disputed. On the old cases, which are no test of the changes, it grew the metal in 19 of the 24 that did (RPBE in 4, and rev-vdW-DF2 in 2 if every adsorbate crowds every other), and wrongly in 3 of the 11 that didn't. It was off by 78 K (16%; +58 K) in 18 lowest reported temperatures of growth, against 47 K for guessing, and by 267 K (50%; +255 K) in 8 of decomposition, or 126 K (24%; +37 K) with graphite, against 86 K. Temperatures outside 50 to 650 °C count as those ends, and without graphite 9 of the 15 precursors didn't decompose below 650 °C. Most of the processes that grew the metal burn the ligands of Ru, Rh or Ir, and none confirms the model's growth from a chloride, or of a silicide or an aluminide. The model also missed our pass mark on published processes for Co, Cu, Ni, Pt, W and four nitrides, with no silicide or aluminide among them. They were listed beforehand, but the model was then changed after runs on closely related cycles, and a few weren't calculated. In rev-vdW-DF2 it grew the metal in 13 of 15 that did (7 if every adsorbate crowds every other, and 4 in RPBE), though two of those were only a Cu precursor's own decomposition. The count stayed at 13 until more of nitrogen's steps were added, which made it 14, but that came after these results had been seen, so the gain is no test. It grew the metal in just 2 of 12 more that had been set aside as poorer tests. It grew a conducting nitride in 2 of 10 that did, and only from 450 °C. Of 28 that gave an oxide, another nitride or nothing, it wrongly grew the conductor in 11 (4 with that crowding), and nothing in 14. With O₂ or O₃ as the only co-reactant, all 12 processes of Co, Cu, Ni and W really gave oxides, but it gave the metal in 7. It was off by a mean 122 K (23% of the absolute temperature; +89 K with its sign) in 11 lowest reported temperatures of growth, most of all on the nitrides, against 79 K for guessing their median. In 11 temperatures of decomposition, many only bounds and none on Cu or Ni, it was off by 264 K (51%; +264 K), or 135 K (26%; +84 K) with graphite, against 66 K. Those figures count as 650 °C the 2 that didn't grow below that, and the 7 that didn't decompose (1 with graphite)."], "members": [{"member": "Al(C2H5)3", "note": "The precursor's carbon has no sink in the model's main runs, so any that stays shuts the face, and limits the growth by assumption. A lack of deposition by the precursor alone, or a window's upper end, is therefore no sign that it's stable. In the other limit, if its carbon can also become graphite with no barrier, which may be too easy, the precursor alone first goes on depositing at 500 °C in rev-vdW-DF2. Only bare C atoms and chains become graphite, so any other fragments can jam the face, and delay that by over 100 K.", "rev-vdW-DF2": 0.0, "r²SCAN+rVV10": 0.0, "optB88-vdW": 0.0, "RPBE": 0.0}, {"member": "Al(CH3)2Cl and then H2", "note": "The precursor's carbon has no sink in the model's main runs, so any that stays shuts the face, and limits the growth by assumption. A lack of deposition by the precursor alone, or a window's upper end, is therefore no sign that it's stable. In the other limit, if its carbon can also become graphite with no barrier, which may be too easy, the precursor alone first goes on depositing at 500 °C in rev-vdW-DF2. Only bare C atoms and chains become graphite, so any other fragments can jam the face, and delay that by over 100 K. Up to 400 °C the film is etched as ZrCl4 in only some functionals (375 to 400 °C in rev-vdW-DF2; 325 to 400 °C in optB88-vdW; 275 to 300 °C in RPBE), so that may be their error.", "rev-vdW-DF2": 0.0, "r²SCAN+rVV10": 0.0, "optB88-vdW": 0.0, "RPBE": 0.0}, {"member": "Al(CH3)3", "note": "The precursor's carbon has no sink in the model's main runs, so any that stays shuts the face, and limits the growth by assumption. A lack of deposition by the precursor alone, or a window's upper end, is therefore no sign that it's stable. In the other limit, if its carbon can also become graphite with no barrier, which may be too easy, the precursor alone first goes on depositing at 500 °C in rev-vdW-DF2. Only bare C atoms and chains become graphite, so any other fragments can jam the face, and delay that by over 100 K.", "rev-vdW-DF2": 0.0, "r²SCAN+rVV10": 0.0, "optB88-vdW": 0.0, "RPBE": 0.0}, {"member": "Al(CH3)3 and then H2", "note": "The precursor's carbon has no sink in the model's main runs, so any that stays shuts the face, and limits the growth by assumption. A lack of deposition by the precursor alone, or a window's upper end, is therefore no sign that it's stable. In the other limit, if its carbon can also become graphite with no barrier, which may be too easy, the precursor alone first goes on depositing at 500 °C in rev-vdW-DF2. Only bare C atoms and chains become graphite, so any other fragments can jam the face, and delay that by over 100 K.", "rev-vdW-DF2": 0.0, "r²SCAN+rVV10": 0.0, "optB88-vdW": 0.0, "RPBE": 0.0}, {"member": "Al(CH3CH(CH2)CH3)3", "note": "The precursor's carbon has no sink in the model's main runs, so any that stays shuts the face, and limits the growth by assumption. A lack of deposition by the precursor alone, or a window's upper end, is therefore no sign that it's stable. In the other limit, if its carbon can also become graphite with no barrier, which may be too easy, the precursor alone first goes on depositing at 500 °C in rev-vdW-DF2. Only bare C atoms and chains become graphite, so any other fragments can jam the face, and delay that by over 100 K.", "rev-vdW-DF2": 0.0, "r²SCAN+rVV10": 0.0, "optB88-vdW": 0.0, "RPBE": 0.0}, {"member": "Al(N(CH3)2)3 and then H2", "note": "The precursor's carbon has no sink in the model's main runs, so any that stays shuts the face, and limits the growth by assumption. A lack of deposition by the precursor alone, or a window's upper end, is therefore no sign that it's stable. In the other limit, if its carbon can also become graphite with no barrier, which may be too easy, the precursor alone first goes on depositing at 500 °C in rev-vdW-DF2. Only bare C atoms and chains become graphite, so any other fragments can jam the face, and delay that by over 100 K. Near or below the simulated amounts of N*, DFT's layers rebuild the face or react, so their saturation is unsure, and a real face may go on reacting.", "rev-vdW-DF2": 0.0, "r²SCAN+rVV10": 0.0, "optB88-vdW": 0.0, "RPBE": 0.0}, {"member": "AlCl3 and then H2", "note": "The precursor's carbon has no sink in the model's main runs, so any that stays shuts the face, and limits the growth by assumption. A lack of deposition by the precursor alone, or a window's upper end, is therefore no sign that it's stable. In the other limit, if its carbon can also become graphite with no barrier, which may be too easy, the precursor alone first goes on depositing at 500 °C in rev-vdW-DF2. Only bare C atoms and chains become graphite, so any other fragments can jam the face, and delay that by over 100 K. In rev-vdW-DF2 at 325 to 400 °C a dose converts or removes nearly all of the main solid in the one layer within reach, so with a deeper reach it might go on.", "rev-vdW-DF2": 0.0, "r²SCAN+rVV10": 0.0, "optB88-vdW": 0.0, "RPBE": 0.0}, {"member": "AlH3(N(CH3)3)", "note": "The precursor's carbon has no sink in the model's main runs, so any that stays shuts the face, and limits the growth by assumption. A lack of deposition by the precursor alone, or a window's upper end, is therefore no sign that it's stable. In the other limit, if its carbon can also become graphite with no barrier, which may be too easy, the precursor alone first goes on depositing at 500 °C in rev-vdW-DF2. Only bare C atoms and chains become graphite, so any other fragments can jam the face, and delay that by over 100 K. In rev-vdW-DF2 the equations couldn't be integrated at some temperatures up to 400 °C, which count as giving no growth.", "rev-vdW-DF2": 0.0, "r²SCAN+rVV10": 0.0, "optB88-vdW": 0.0, "RPBE": 0.0}, {"member": "AlI3 and then H2", "note": "The precursor's carbon has no sink in the model's main runs, so any that stays shuts the face, and limits the growth by assumption. A lack of deposition by the precursor alone, or a window's upper end, is therefore no sign that it's stable. In the other limit, if its carbon can also become graphite with no barrier, which may be too easy, the precursor alone first goes on depositing at 500 °C in rev-vdW-DF2. Only bare C atoms and chains become graphite, so any other fragments can jam the face, and delay that by over 100 K. In rev-vdW-DF2 at 350 to 400 °C a dose converts or removes nearly all of the main solid in the one layer within reach, so with a deeper reach it might go on. Near or below the simulated amounts of I*, DFT's layers rebuild the face or react, so their saturation is unsure, and a real face may go on reacting.", "rev-vdW-DF2": 0.0, "r²SCAN+rVV10": 0.0, "optB88-vdW": 0.0, "RPBE": 0.0}], "agreement": {"margin": 25.0, "all methods but RPBE": {"on_each_member's_sign": {"agree": 0, "disagree": 0, "too_close_to_tell": 9}, "on_each_pair's_order": {"agree": 0, "disagree": 0, "too_close_to_tell": 36}}, "all methods": {"on_each_member's_sign": {"agree": 0, "disagree": 0, "too_close_to_tell": 9}, "on_each_pair's_order": {"agree": 0, "disagree": 0, "too_close_to_tell": 36}}, "r²SCAN+rVV10 against rev-vdW-DF2": {"on_each_member's_sign": {"agree": 0, "disagree": 0, "too_close_to_tell": 9}, "on_each_pair's_order": {"agree": 0, "disagree": 0, "too_close_to_tell": 36}, "mean_difference": 0.0, "mean_absolute_difference_as_percent_of_the_mean_size": null, "mean_absolute_difference_in_changes_between_members_as_percent_of_their_mean_size": null}, "optB88-vdW against rev-vdW-DF2": {"on_each_member's_sign": {"agree": 0, "disagree": 0, "too_close_to_tell": 9}, "on_each_pair's_order": {"agree": 0, "disagree": 0, "too_close_to_tell": 36}, "mean_difference": 0.0, "mean_absolute_difference_as_percent_of_the_mean_size": null, "mean_absolute_difference_in_changes_between_members_as_percent_of_their_mean_size": null}, "RPBE against rev-vdW-DF2": {"on_each_member's_sign": {"agree": 0, "disagree": 0, "too_close_to_tell": 9}, "on_each_pair's_order": {"agree": 0, "disagree": 0, "too_close_to_tell": 36}, "mean_difference": 0.0, "mean_absolute_difference_as_percent_of_the_mean_size": null, "mean_absolute_difference_in_changes_between_members_as_percent_of_their_mean_size": null}}}]}